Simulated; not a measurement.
{"title": "Diffusion of Ga through CsCl-type RuSi, as an interstitial", "series": ["Ga in silicides, between the sites", "Guests in CsCl-type RuSi, between the sites"], "method": "Plane-wave PAW DFT in our DFT code, in a neutral periodic cell of the ideal crystal, of fixed size, at 0 K, with no zero-point energy or spin–orbit coupling. The learned potential PET-OMat-S 1.0 proposed starting structures, and gives none of the values. r²SCAN relaxed them with quicker settings: a 2×2×2 k-mesh, a smearing of 0.2 eV, coarser grids, larger cores for a host's late metals, and plane waves that fade out around 390 eV. r²SCAN's energies are single points at those structures, on a 6×6×6 mesh (interpolated from a coarser one) with that cutoff at 450 eV and a search for lower electronic and magnetic states, and are extrapolated from a smearing of 0.1 eV to none. PBEsol, RPBE and optB86b-vdW gave single points on the coarse mesh, with spin only where r²SCAN has moments and with those structures stretched to each one's own lattice, and take r²SCAN's correction for the mesh.", "search": "The potential found 13 forms and tried 92 paths between them. r²SCAN then made 17 relaxations, screened the saddles that could matter by single points, and made 9 climbing-image elastic bands, from bent starts. No saddle's vibrations were calculated. The search lets the guest push out a host atom that stays near, but adds no other defect to the ideal crystal. This is diffusion through the perfect lattice, while in a real film grain boundaries are often much faster.", "definitions": "The migration barrier is the highest saddle of the lowest path found on which the guest can travel without end, over the defect's lowest form. The highest saddle over the guest's own element is the solution energy plus the barrier. The guest comes from orthorhombic (α) Ga. A relaxation volume is by how much the defect would swell a free crystal, and directions are on the conventional cell's three axes.", "known_errors": "Interstitials' barriers in compounds haven't been checked against measurements. In tests, a final mesh 1.6 times as dense moved 9 barriers by 0.01 eV on average (0.4% of their size, and 0.03 eV at most), and 21 vacancies' formation energies by 0.03 eV on average (1.4% of their size, and 0.13 eV at most). Cells of twice the size moved 14 barriers by 0.09 eV on average (3.0% of their size, and 0.39 eV at most), and 12 vacancies' formation energies by 0.07 eV on average (2.3% of their size, and 0.29 eV at most). VASP in our DFT code's place moved 7 barriers by 0.01 eV on average (0.3% of their size, and 0.02 eV at most), and 4 vacancies' formation energies by 0.01 eV on average (0.3% of their size, and 0.02 eV at most). The search can miss a lower path or form. Of 53 routes that a test searched again, twice as hard and with other potentials, 4 ended with a saddle or a resting form over 0.1 eV lower, and 2 with one that much higher, by up to 23% of the barrier. ", "host": {"name": "CsCl-type RuSi", "structure": "CsCl type", "space_group": "Pm-3m (221)", "r²SCAN lattice constants, Å": [2.914, 2.914, 2.914], "r²SCAN bulk modulus, GPa": 279, "supercell": "108 sites, at least 12.36 Å from their images", "formation energy, eV per atom": {"r²SCAN": -0.65, "PBEsol": -0.71, "RPBE": -0.6, "optB86b-vdW": -0.59}, "r²SCAN mean Bader charges, e": {"Ru": -0.78, "Si": 0.78}, "r²SCAN chemical potentials, in eV from the pure elements'": {"Si-rich": {"Ru": -1.3, "Si": 0.0}}}, "values": {"migration barrier, eV": {"r²SCAN": 1.38, "PBEsol": 1.15, "RPBE": 1.27, "optB86b-vdW": 1.18}, "solution energy, eV": {"r²SCAN": 6.71, "PBEsol": 6.65, "RPBE": 6.15, "optB86b-vdW": 6.22}, "highest saddle over the guest's own element, eV": {"r²SCAN": 8.09, "PBEsol": 7.8, "RPBE": 7.43, "optB86b-vdW": 7.4}, "directions": "That barrier is for travel in all three dimensions.", "with the guest never resting on a host atom's site": {"lowest such form over the lowest of all, eV": {"r²SCAN": 1.31, "PBEsol": 1.09, "RPBE": 1.26, "optB86b-vdW": 1.15}, "migration barrier from that form, eV": {"r²SCAN": 1.27, "PBEsol": 1.27, "RPBE": 1.12, "optB86b-vdW": 1.26}}, "agreement": "r²SCAN, PBEsol, RPBE and optB86b-vdW put the migration barrier from 1.15 to 1.38 eV, a spread of 17% of r²SCAN's value."}, "rates": {"about": "Each is log₁₀ of a rate in s⁻¹, as ν exp(−E/kT) with that functional's energy. ν is 3.9 THz, the frequency in a sine-shaped well of the limiting hop's r²SCAN height, length and mass. That leaves out the entropy and the number of equivalent hops, which can add two or more decades, and an error of 0.1 eV is 0.75 decades at 400 °C.", "one interstitial's passages over the highest saddle": {"100 °C": {"r²SCAN": -6.0, "PBEsol": -2.9, "RPBE": -4.6, "optB86b-vdW": -3.4}, "400 °C": {"r²SCAN": 2.3, "PBEsol": 4.0, "RPBE": 3.0, "optB86b-vdW": 3.7}, "800 °C": {"r²SCAN": 6.1, "PBEsol": 7.2, "RPBE": 6.6, "optB86b-vdW": 7.0}}}, "the lowest form, in r²SCAN": {"form": "The guest is on a site of Si, 0.12 Å from its centre. An atom of Si (2.7 Å from the guest) lies off the sites, 2.13 Å from an atom of Si.", "guest's nearest atoms' distances, Å": {"Ru": [2.59, 2.59, 2.6, 2.61, 2.65, 2.65, 2.67, 2.67], "Si": [2.7, 2.72, 2.97, 2.99, 3.0, 3.0, 3.01]}, "guest's moment, μB": 0.0, "relaxation volume, Å³": 26.1, "atoms around the guest (x y z from it, Å)": "Ru 1.54 -1.58 1.37; Ru -1.54 -1.58 1.37; Ru -1.51 1.40 -1.60; Ru 1.51 1.40 -1.60; Ru -1.48 -1.55 -1.55; Ru 1.48 -1.55 -1.55; Ru -1.90 1.40 1.25; Ru 1.90 1.40 1.25; Si 0.00 1.37 2.33; Si 0.00 2.72 0.00; Si 0.00 -0.05 -2.97; Si 0.00 -2.98 -0.09; Si -2.99 -0.14 -0.15; Si 2.99 -0.14 -0.15; Si 0.00 -0.67 2.94"}, "the highest saddle, in r²SCAN": {"on a hop in which": "an atom of Si moves 1.52 Å, the guest moves 1.27 Å and an atom of Si moves 1.22 Å", "guest's nearest atoms' distances, Å": {"Si": [2.13, 2.27], "Ru": [2.31, 2.31, 2.31, 2.31]}, "guest's moment, μB": 0.0, "relaxation volume, Å³": 27.6, "atoms around the guest (x y z from it, Å)": "Si 0.00 0.00 2.13; Si 0.00 0.00 -2.27; Ru 1.60 1.60 -0.46; Ru -1.60 1.60 -0.46; Ru 1.60 -1.60 -0.46; Ru -1.60 -1.60 -0.46; Si 0.00 2.95 1.02; Si 2.95 0.00 1.02; Si -2.95 0.00 1.02; Si 0.00 -2.95 1.02; Ru 1.56 1.56 2.52; Ru -1.56 1.56 2.52; Ru 1.56 -1.57 2.52; Ru -1.56 -1.57 2.52; Si 0.00 2.94 -1.89; Si 2.94 0.00 -1.89; Si -2.94 0.00 -1.89; Si 0.00 -2.94 -1.89"}, "path": {"about": "Energies here are r²SCAN's with the quicker settings, over form A, which is the lowest with the final ones. These hops can be repeated without end, and each round advances the guest by 2.06 Å along [0 1 -1] on average.", "forms": {"A": {"energy, eV": 0.0, "form": "The guest is on a site of Si, 0.12 Å from its centre. An atom of Si (2.7 Å from the guest) lies off the sites, 2.13 Å from an atom of Si."}, "B": {"energy, eV": 0.18, "form": "The guest is on a site of Si, 0.11 Å from its centre. An atom of Si (4.5 Å from the guest) lies off the sites, 2.12 Å from an atom of Si."}, "C": {"energy, eV": 0.44, "form": "The guest is on a site of Si, 0.16 Å from its centre. An atom of Si (4.5 Å from the guest) lies off the sites, 2.12 Å from an atom of Si."}, "D": {"energy, eV": 1.22, "form": "The guest lies off the sites, 1.48 Å from the nearest."}}, "hops": [{"from": "A", "to": "B", "in which": "an atom of Si moves 1.33 Å and an atom of Si moves 1.3 Å", "top, eV": 0.5}, {"from": "B", "to": "C", "in which": "an atom of Si moves 0.35 Å", "top, eV": null, "note": "Its top wasn't converged in DFT, but was judged to lie below the highest."}, {"from": "C", "to": "D", "in which": "an atom of Si moves 1.52 Å, the guest moves 1.27 Å and an atom of Si moves 1.22 Å", "top, eV": 1.3}, {"from": "D", "to": "C", "in which": "an atom of Si moves 1.52 Å, the guest moves 1.27 Å and an atom of Si moves 1.22 Å", "top, eV": 1.3}, {"from": "C", "to": "B", "in which": "an atom of Si moves 0.35 Å", "top, eV": null, "note": "Its top wasn't converged in DFT, but was judged to lie below the highest."}, {"from": "B", "to": "A", "in which": "an atom of Si moves 1.33 Å and an atom of Si moves 1.3 Å", "top, eV": 0.5}, {"from": "A", "to": "A", "in which": "an atom of Si moves 1.37 Å", "top, eV": 0.43}]}, "notes_on_the_results": {"doubts": ["With the quicker settings, which chose the path, r²SCAN's barrier was 1.18 eV."]}, "run_times": ["r²SCAN relaxation of the perfect supercell, in our DFT code (108 atoms): 90 s on 16 vCPUs (Intel Xeon).", "r²SCAN single points at the full cutoff, on the fine mesh with a search for lower electronic states, and on the coarse mesh, in our DFT code, 7 runs (108 to 109 atoms): 40 to 57 s each on one H100.", "single points in PBEsol, RPBE, optB86b-vdW, in our DFT code, 2 runs (108 to 109 atoms): 11 to 41 s each on one H100.", "relaxations of a reference crystal or molecule in each functional, in our DFT code, 8 runs (2 to 8 atoms): 6 to 183 s each on 8 vCPUs (AMD EPYC).", "a search for forms and paths with the learned potential PET-OMat-S 1.0, which only proposes structures (109 atoms): 2,612 s on 8 vCPUs (AMD EPYC).", "a stretch of the search for the lowest path, which is many r²SCAN relaxations and elastic bands, in our DFT code (109 atoms): 188 s on one H100."]}